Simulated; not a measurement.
{"property": "local vibrational modes of a defect", "host": "silicon", "formula": "Si", "defect": "S on a site of Si paired with an interstitial Ni", "symbol": "S_Si–Ni_i", "charge": "0", "space_group_of_the_host": "Fd-3m", "series": ["Local modes of S on a site of Si paired with another defect, in silicon", "Local modes of S_Si–Ni_i in silicon, by charge", "Local modes of S_Si–Ni_i(0) across hosts"], "method": "Every value is calculated by DFT, and not measured, in the plane-wave PAW program VASP 6.6.1, and is in the meta-GGA r²SCAN unless it's under another method's name. The cell has 216 sites, on the lattice of r²SCAN in our DFT code, with one mean-value k-point, a cutoff of 500 eV and the PAW files Ni_pv, S_GW and Si. Each run began with a rough one in PBEsol. The form and spin that it starts from were the lowest at this charge in HSE06, in a search of many sites, shapes and spins in our DFT code, on an earlier build, in which this charge is stable for some Fermi levels. That leaves out states whose carrier spreads into the host's bands. Such a search misses a lower form in about 4% of cases. r²SCAN relaxed that start, and moved the light atom (S#1) by ±0.02 Å along three axes. The other force constants began as the perfect supercell's in r²SCAN, with guessed springs for new bonds. Those that a local mode needs were then calculated, by further moves along it, until at least 95% of it lay along calculated moves. That analysis is by our own code. To compare methods, r²SCAN, the screened hybrid HSE06 and the GGAs PBEsol and RPBE were each set to relax the defect in a cell of 64 sites with one k-point, and to move one light atom there along its stiffest axis. All keep that one lattice. Each method's own would change its values. There is no dispersion term, spin–orbit coupling, temperature or zero-point expansion of the lattice.", "lab_check": "For modes of heavier atoms, r²SCAN passed a check against 45 measured lines in semiconductors, with none in an oxide. It found no mode for one. Its harmonic values of the rest were 2.0% off on average and 9% at worst, and its changes between defects in one host were 8% off, with the right sign in 269 of the 270 that were over 3%. HSE06 was about 2% off, and PBEsol and RPBE 3 to 4% too low. Over both H and heavier atoms, 45 isotope shifts were 4.6% off. Most of the measured lines were read in abstracts, reviews and tables, and no mode in a gap of the host's bands was among them.", "known_error": "In four defects in silicon, a 2×2×2 k-mesh changed the local modes in this cell by at most 1.3%. But it changed the two of H beside Pt by 6% and 25%, and H beside Ag didn't converge on it, so a defect with a deep level and a soft bond can be much further off. Harder PAW files at 950 eV changed 115 defects' modes by 0.5% on average and 7% at most. Moving every atom changed three defects' by at most 0.2%. A mode near a band's edge can count as local in one cell and not in another, and one can be missed if it's weakly localised, above all in a gap, or if it lies mostly on a displaced neighbour. Under 1,000 cm⁻¹ HSE06's values, which come from its forces, are now and then rough. ", "definitions": "A local mode here lies outside the perfect crystal's phonon bands (over 1% above their top, or in a gap and 2.5% clear of them), and has at least 30% of its kinetic energy on the light atoms and their neighbours. The defect's other atoms may have modes of their own, which are given apart, and only where they were calculated and lie over 2% above the bands. The point group is that of the atoms within about 3 Å of the defect, to 0.05 Å. Modes that it makes degenerate are given as one, at their mean, since the cell's shape and its k-points can split them, and can lower the point group too. Wavenumbers are harmonic unless they're called anharmonic, and are for each element's commonest isotope. Whether a mode shows in infrared absorption or Raman scattering isn't calculated. A light atom's force constants and own wavenumbers are with every other atom held, along its three principal axes, and aren't lines of a spectrum. Its quartiles are those of the wavenumbers among which its kinetic energy along that axis is shared once all atoms move. Inside the host's bands these are rough, since they rest mostly on the perfect crystal's force constants, and are no sharp lines. A small v is a vacancy.", "structure_in_r²SCAN": {"shape": "One S lies between the sites, with 1 Ni at 2.17 Å and 3 Si at 2.22 to 2.37 Å. One Ni lies between the sites, with 1 S at 2.17 Å and 5 Si at 2.29 to 2.60 Å. A 4-fold site of Si is empty, 1.17 Å from the S and 1.47 Å from the Ni. Those two atoms are 2.17 Å apart.", "point_group": "Cs", "atoms_Å": {"S#1": "0.000 0.000 0.000", "Ni#2": "-1.484 0.540 -1.483", "Si#3": "0.763 -1.944 0.762", "Si#4": "0.697 0.895 -2.081", "Si#5": "-2.083 0.895 0.699"}, "largest_force_left_eV/Å": 0.005}, "electrons_in_r²SCAN": {"net_spin_μB": 0, "least_gap_within_one_spin_at_the_k_point_eV": 0.68, "energies_of_other_net_spins_above_it_unrelaxed_with_64_sites_and_one_k_point_eV": {"2 μB": 0.63}}, "top_of_the_host's_phonon_bands_in_r²SCAN": "519 cm⁻¹, from the force constants of a perfect cell of 216 sites.", "local_modes": "In r²SCAN none was found about S#1, whose motion is shared among the host's own modes, or only weakly localised.", "light_atoms_in_r²SCAN": [{"atom": "S#1", "neighbours_Å": {"Ni#2": 2.167, "Si#3": 2.223, "Si#4": 2.37, "Si#5": 2.372}, "principal_axes": [{"axis": "-0.53 0.66 -0.54", "force_constant_eV/Å²": 14.8, "own_wavenumber_cm⁻¹": 355, "quartiles_cm⁻¹": [250, 370, 430]}, {"axis": "0.42 0.75 0.50", "force_constant_eV/Å²": 6.05, "own_wavenumber_cm⁻¹": 227, "quartiles_cm⁻¹": [160, 220, 250]}, {"axis": "0.73 0.04 -0.68", "force_constant_eV/Å²": 4.9, "own_wavenumber_cm⁻¹": 204, "quartiles_cm⁻¹": [150, 190, 210]}]}], "own_wavenumber_of_S#1_along_its_stiffest_axis": {"by_method_with_64_sites_and_one_k_point_cm⁻¹": {"r²SCAN": 350, "HSE06": 361, "PBEsol": 336, "RPBE": 329}, "methods'_range_as_%_of_their_mean": 9.2}, "bonds_by_method_with_64_sites_and_one_k_point_Å": {"S#1–Ni#2": {"r²SCAN": 2.179, "HSE06": 2.171, "PBEsol": 2.199, "RPBE": 2.232}}, "host_crystal": {"primitive_cell_Å": ["0.0000 2.7221 -2.7221", "-2.7221 -2.7221 0.0000", "0.0000 2.7221 2.7221"], "supercell_matrices": {"216 sites": [[-3, -6, -3], [-3, 0, 3], [-3, 0, -3]], "64 sites": [[-2, -4, -2], [-2, 0, 2], [-2, 0, -2]]}}, "run_times": ["r²SCAN relaxation, force constants and local modes, in VASP, in the main cell (217 atoms): 5,080 s on 32 vCPUs (AMD EPYC).", "r²SCAN relaxation and displacements, in VASP, in the small cell (65 atoms): 427 s on 16 vCPUs (AMD EPYC).", "HSE06 relaxation and displacements, in VASP, in the small cell (65 atoms): 822 s on 16 vCPUs (AMD EPYC).", "PBEsol relaxation and displacements, in VASP, in the small cell (65 atoms): 131 s on 16 vCPUs (AMD EPYC).", "RPBE relaxation and displacements, in VASP, in the small cell (65 atoms): 114 s on 16 vCPUs (AMD EPYC).", "r²SCAN single point at another spin, in VASP, in the small cell (65 atoms): 84 s on 16 vCPUs (AMD EPYC)."]}